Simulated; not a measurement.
{"series": "Ordered monolayers: R–PO(OH)₂ → RPO₃H* + ½ H₂; bare Ni(111); 3.85 molecules per nm²", "what_changes": "the tail", "about": "These values are gathered from the members' own records, and the series may have further members that aren't given here. A pair of members is compared in the methods that have both. The methods disagree on it if two put it in opposite orders, each by more than any stated margin, and it's otherwise too close to tell if one is within that margin. Signs are counted likewise. A percentage is null where the mean size is within the margin. Agreement between methods doesn't show that they're right.", "quantities": [{"quantity": "the energy of the equation, per molecule, in eV", "methods_and_checks": ["Plane-wave PAW DFT in VASP 6.6.1, at 0 K with no vibrations. rev-vdW-DF2 relaxed the structures, and r²SCAN+rVV10, optB88-vdW and BEEF-vdW are single points on those. These calculations missed our marks against measured monolayers, as their changes of work function are off by 69 to 87%, mostly too negative, and their energies are unchecked. A second, harder search of 55 random layers found a packing over 0.1 eV lower for 3 of them, by up to 0.3 eV (16%). It moved their changes of work function, which depend strongly on the packing, by about 0.14 eV (12%) on average, and by up to 1.6 eV."], "members": [{"member": "R = ethyl", "rev-vdW-DF2": -1.52, "r²SCAN+rVV10": -1.95, "optB88-vdW": -1.7, "BEEF-vdW": -1.03}, {"member": "R = pentafluorophenyl", "rev-vdW-DF2": -1.82, "r²SCAN+rVV10": -2.4, "optB88-vdW": -2.16, "BEEF-vdW": -1.29}, {"member": "R = phenyl", "rev-vdW-DF2": -1.85, "r²SCAN+rVV10": -2.33, "optB88-vdW": -2.12, "BEEF-vdW": -1.29}, {"member": "R = benzyl", "rev-vdW-DF2": -1.83, "r²SCAN+rVV10": -2.37, "optB88-vdW": -2.11, "BEEF-vdW": -1.13}, {"member": "R = octyl", "rev-vdW-DF2": -1.96, "r²SCAN+rVV10": -2.38, "optB88-vdW": -2.36, "BEEF-vdW": -1.39}, {"member": "R = 11-aminoundecyl", "rev-vdW-DF2": -2.33, "r²SCAN+rVV10": -2.77, "optB88-vdW": -2.86, "BEEF-vdW": -1.65}, {"member": "R = 11-hydroxyundecyl", "rev-vdW-DF2": -2.29, "r²SCAN+rVV10": -2.83, "optB88-vdW": -2.82, "BEEF-vdW": -1.42}, {"member": "R = undec-10-enyl", "rev-vdW-DF2": -2.2, "r²SCAN+rVV10": -2.63, "optB88-vdW": -2.7, "BEEF-vdW": -1.61}, {"member": "R = undecyl", "rev-vdW-DF2": -2.19, "r²SCAN+rVV10": -2.65, "optB88-vdW": -2.72, "BEEF-vdW": -1.47}, {"member": "R = 12,12,12-trifluorododecyl", "rev-vdW-DF2": -2.28, "r²SCAN+rVV10": -2.8, "optB88-vdW": -2.87, "BEEF-vdW": -1.46}, {"member": "R = biphenyl-4-yl", "rev-vdW-DF2": -2.14, "r²SCAN+rVV10": -2.63, "optB88-vdW": -2.52, "BEEF-vdW": -1.51}, {"member": "R = dodecyl", "rev-vdW-DF2": -2.31, "r²SCAN+rVV10": -2.74, "optB88-vdW": -2.85, "BEEF-vdW": -1.64}, {"member": "R = octadecyl", "rev-vdW-DF2": -2.81, "r²SCAN+rVV10": -3.24, "optB88-vdW": -3.57, "BEEF-vdW": -2.07}], "agreement": {"margin": 0.1, "all methods": {"on_each_member's_sign": {"agree": 13, "disagree": 0}, "on_each_pair's_order": {"agree": 50, "disagree": 2, "too_close_to_tell": 26}}, "r²SCAN+rVV10 against rev-vdW-DF2": {"on_each_member's_sign": {"agree": 13, "disagree": 0}, "on_each_pair's_order": {"agree": 58, "disagree": 0, "too_close_to_tell": 20}, "mean_difference": -0.476, "mean_absolute_difference_as_percent_of_the_mean_size": 22.5, "mean_absolute_difference_in_changes_between_members_as_percent_of_their_mean_size": 16.7}, "optB88-vdW against rev-vdW-DF2": {"on_each_member's_sign": {"agree": 13, "disagree": 0}, "on_each_pair's_order": {"agree": 62, "disagree": 0, "too_close_to_tell": 16}, "mean_difference": -0.448, "mean_absolute_difference_as_percent_of_the_mean_size": 21.2, "mean_absolute_difference_in_changes_between_members_as_percent_of_their_mean_size": 50.0}, "BEEF-vdW against rev-vdW-DF2": {"on_each_member's_sign": {"agree": 13, "disagree": 0}, "on_each_pair's_order": {"agree": 52, "disagree": 0, "too_close_to_tell": 26}, "mean_difference": 0.659, "mean_absolute_difference_as_percent_of_the_mean_size": 31.1, "mean_absolute_difference_in_changes_between_members_as_percent_of_their_mean_size": 36.3}}}, {"quantity": "the change of work function, in eV", "methods_and_checks": ["Plane-wave PAW DFT in VASP 6.6.1, at 0 K with no vibrations. rev-vdW-DF2 relaxed the structures, and r²SCAN+rVV10, optB88-vdW and BEEF-vdW are single points on those. These calculations missed our marks against measured monolayers, as their changes of work function are off by 69 to 87%, mostly too negative, and their energies are unchecked. A second, harder search of 55 random layers found a packing over 0.1 eV lower for 3 of them, by up to 0.3 eV (16%). It moved their changes of work function, which depend strongly on the packing, by about 0.14 eV (12%) on average, and by up to 1.6 eV."], "members": [{"member": "R = ethyl", "rev-vdW-DF2": -1.15, "r²SCAN+rVV10": -1.07, "optB88-vdW": -1.1, "BEEF-vdW": -0.98}, {"member": "R = pentafluorophenyl", "rev-vdW-DF2": -0.3, "r²SCAN+rVV10": -0.31, "optB88-vdW": -0.23, "BEEF-vdW": -0.1}, {"member": "R = phenyl", "rev-vdW-DF2": -1.86, "r²SCAN+rVV10": -1.82, "optB88-vdW": -1.81, "BEEF-vdW": -1.69}, {"member": "R = benzyl", "rev-vdW-DF2": -1.81, "r²SCAN+rVV10": -1.76, "optB88-vdW": -1.75, "BEEF-vdW": -1.64}, {"member": "R = octyl", "rev-vdW-DF2": -1.17, "r²SCAN+rVV10": -1.09, "optB88-vdW": -1.13, "BEEF-vdW": -1.0}, {"member": "R = 11-aminoundecyl", "rev-vdW-DF2": -1.76, "r²SCAN+rVV10": -1.7, "optB88-vdW": -1.72, "BEEF-vdW": -1.58}, {"member": "R = 11-hydroxyundecyl", "rev-vdW-DF2": -1.66, "r²SCAN+rVV10": -1.65, "optB88-vdW": -1.62, "BEEF-vdW": -1.5}, {"member": "R = undec-10-enyl", "rev-vdW-DF2": -0.87, "r²SCAN+rVV10": -0.79, "optB88-vdW": -0.83, "BEEF-vdW": -0.71}, {"member": "R = undecyl", "rev-vdW-DF2": -1.06, "r²SCAN+rVV10": -1.0, "optB88-vdW": -1.0, "BEEF-vdW": -0.9}, {"member": "R = 12,12,12-trifluorododecyl", "rev-vdW-DF2": 0.27, "r²SCAN+rVV10": 0.35, "optB88-vdW": 0.32, "BEEF-vdW": 0.44}, {"member": "R = biphenyl-4-yl", "rev-vdW-DF2": -2.0, "r²SCAN+rVV10": -1.96, "optB88-vdW": -1.95, "BEEF-vdW": -1.83}, {"member": "R = dodecyl", "rev-vdW-DF2": -1.15, "r²SCAN+rVV10": -1.07, "optB88-vdW": -1.1, "BEEF-vdW": -0.98}, {"member": "R = octadecyl", "rev-vdW-DF2": -1.16, "r²SCAN+rVV10": -1.07, "optB88-vdW": -1.09, "BEEF-vdW": -0.98}], "agreement": {"margin": 0.3, "all methods": {"on_each_member's_sign": {"agree": 11, "disagree": 0, "too_close_to_tell": 2}, "on_each_pair's_order": {"agree": 54, "disagree": 0, "too_close_to_tell": 24}}, "r²SCAN+rVV10 against rev-vdW-DF2": {"on_each_member's_sign": {"agree": 11, "disagree": 0, "too_close_to_tell": 2}, "on_each_pair's_order": {"agree": 54, "disagree": 0, "too_close_to_tell": 24}, "mean_difference": 0.0569, "mean_absolute_difference_as_percent_of_the_mean_size": 4.7, "mean_absolute_difference_in_changes_between_members_as_percent_of_their_mean_size": 4.6}, "optB88-vdW against rev-vdW-DF2": {"on_each_member's_sign": {"agree": 11, "disagree": 0, "too_close_to_tell": 2}, "on_each_pair's_order": {"agree": 54, "disagree": 0, "too_close_to_tell": 24}, "mean_difference": 0.0515, "mean_absolute_difference_as_percent_of_the_mean_size": 4.1, "mean_absolute_difference_in_changes_between_members_as_percent_of_their_mean_size": 1.7}, "BEEF-vdW against rev-vdW-DF2": {"on_each_member's_sign": {"agree": 11, "disagree": 0, "too_close_to_tell": 2}, "on_each_pair's_order": {"agree": 54, "disagree": 0, "too_close_to_tell": 24}, "mean_difference": 0.172, "mean_absolute_difference_as_percent_of_the_mean_size": 13.7, "mean_absolute_difference_in_changes_between_members_as_percent_of_their_mean_size": 1.5}}}]}